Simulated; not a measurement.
{"material": "R3c Ag₃AsSe₃(11-20) on Pnma MoO₃(100)", "family": "junctions of semiconductors and insulators", "design": {"substrate": "MoO3", "film": "Ag3AsSe3", "fit": 1}, "method": "One abrupt interface between two stoichiometric slabs in vacuum, at 0 K, with the film strained to the substrate. Indices are on the axes of each space group's standard setting. Each crystal was relaxed beforehand in r²SCAN+rVV10 in VASP. The learned potential PET-MAD ranked its faces and endings, and with D3 chose the arrangement, and but for magnetic metals and some other magnets set the film's thinning and inner displacements and each slab's far face, which DFT holds as they are. r²SCAN+rVV10 in our DFT code (PAW, 480 eV, dipole correction) relaxed up to 6 Å on each side of the interface, and the same atoms of each slab alone, for up to three pairs of endings. The values are those of the pair with the highest work of separation less the cost of its two cuts, which is the potential's less what the bare slabs gain in DFT. Band edges are those of the unstrained bulk crystals in HSE06, plus any spin–orbit shift from r²SCAN in VASP, lined up by the atoms' potentials in each slab's middle, and followed to the interface along any field there.", "check_against_measurements": {"summary": "The valence offsets were compared with published measurements on 103 pairs, whatever face was measured, and the conduction offsets on 40, many of them derived from measured gaps. They were 0.91 and 0.93 eV off (root mean square). Half of the valence offsets were within 0.38 eV, but 19 missed by over 1 eV, and the worst by 3.9 eV. Sorted afterwards, those with a face that is said to be made neutral by a partly filled plane, or with a warning of a field, did no better than predicting no change, and those with a gap of over 6 eV were about 1.2 eV off. The work and the dipole are unchecked. About a fifth of the library was added after this comparison: most of its magnets, ordered alloys and semimetals, every crystal of over 24 atoms, and those with Pr, Nd or a noble gas.", "properties": {"valence offset": {"bar": "missed, with a mean error in a change of 0.92 eV, against a bar of 0.35 and 1.76 for predicting no change", "least_change_taken_as_resolved": "0.95 eV"}, "conduction offset": {"bar": "missed, with a mean error in a change of 0.70 eV, against a bar of 0.35 and 1.42 for predicting no change", "least_change_taken_as_resolved": "0.95 eV"}}}, "warnings": ["Nothing tests how far the two crystals would react in time, or whether this interface could be grown. Other faces, endings or oxygen contents can give very different values."], "caution": "Some of these results are doubtful; see the notes after them.", "substrate": {"formula": "MoO3", "space_group": "Pnma", "lattice_lengths_A": [13.616, 3.687, 3.901], "face": "(100)", "cells_in_the_ending": 1, "outer_planes_before_relaxing": "O, MoO at 1.8 Å, O at 2.2 Å", "on_the_relaxed_bare_face": "each element's outermost atom lies at a depth of 0.0 Å for O and 1.7 Å for Mo", "hse06_gap_eV": 3.2, "r2scan_rvv10_gap_without_spin_orbit_coupling_eV": 2.25, "spin_orbit_coupling_included": true, "bare_ionisation_energy_eV": 9.58, "bare_electron_affinity_eV": 6.37}, "film": {"formula": "Ag3AsSe3", "space_group": "R3c", "lattice_lengths_A": [11.353, 11.353, 8.671], "face": "(11-20)", "cells_in_the_ending": 1, "outer_planes_before_relaxing": "Ag, AgSe₂ at 0.6 Å, Ag at 1.3 Å, As₂Se at 2.4 Å", "on_the_relaxed_bare_face": "each element's outermost atom lies at a depth of 0.0 Å for Se, 0.7 Å for Ag and 2.0 Å for As", "note": "The lattice lengths are the unstrained crystal's, and the bare levels the strained film's.", "hse06_gap_eV": 1.35, "r2scan_rvv10_gap_without_spin_orbit_coupling_eV": 0.9, "spin_orbit_coupling_included": true, "bare_ionisation_energy_eV": 5.12, "bare_electron_affinity_eV": 3.77}, "fit": "1 cell of Ag₃AsSe₃(11-20) on 4 of MoO₃(100), with [1-10-1] along [010], in 57.5 Å² and 152 atoms; the film is strained by +3.0% and −1.7% in the plane and −0.4% along its normal", "values": {"valence_offset_eV": 2.96, "conduction_offset_eV": 1.1, "work_of_separation_J_per_m2": 0.31, "shortest_distance_across_A": 2.3, "interface_dipole_eV": -1.5, "alignment": "staggered (type II), with the lower conduction edge in MoO₃ and the higher valence edge in Ag₃AsSe₃"}, "standard_errors": {"valence_offset_eV": 0.2, "conduction_offset_eV": 0.2, "interface_dipole_eV": 0.2}, "definitions": {"valence_offset_eV": "The film's valence edge less the substrate's.", "conduction_offset_eV": "The film's conduction edge less the substrate's.", "work_of_separation_J_per_m2": "The energy to part the interface into two relaxed slabs, with the film still strained.", "shortest_distance_across_A": "The shortest distance between an atom of the substrate and one of the film.", "interface_dipole_eV": "How far joining raises the film's levels against the substrate's, from where a common vacuum level puts them.", "standard_errors": "Rough allowances for tied endings, a field in a slab, charge in r²SCAN's bands or a semimetal's gap on the k-mesh. They aren't statistical, and leave out the method's own error."}, "search": ["the learned potential PET-MAD, with D3's dispersion, relaxed 32 placings, and has a work of separation of 0.43 J/m² for this one", "MoO₃ ends, before relaxing and in one cell of its face, in O, MoO at 1.8 Å, O at 2.2 Å", "Ag₃AsSe₃ ends, before relaxing and in one cell of its face, in Ag, AgSe₂ at 0.6 Å, Ag at 1.3 Å, As₂Se at 2.4 Å"], "other_endings": [], "bonding": "shortest distance across 2.30 Å (Ag–O, the film's atom first); contacts within 1.17 times their covalent radii and 0.7 Å of both atoms' shortest: Ag–O 1.7 per nm² at 2.30 Å", "structure": {"cell_A": [[-7.374, 0.0, 0.0], [-3.687, -7.803, 0.0], [0.0, 0.0, 57.6]], "symbols": "O Mo O O O O Mo O O Mo O O O O Mo O O Mo O O O O Mo O O Mo O O O O Mo O O Mo O O O O Mo O O Mo O O O O Mo O O Mo O O O O Mo O O Mo O O O O Mo O O Mo O O O O Mo O O Mo O O O O Mo O O Mo O O O O Mo O O Mo O O O O Mo O Ag Ag Se Se Ag Se As As Se Ag Se Se Ag Ag Ag Ag Se Se Ag Se As As Se Ag Se Se Ag Ag Ag Ag Se Se Ag Se As As Se Ag Se Se Ag Ag Ag Ag Se Se Ag Se As As Se Ag Se Se Ag Ag", "substrate_atoms": 96, "positions_from_the_learned_potential_A": [[-6.45, -3.79, 7.15], [-6.45, -3.62, 8.81], [-6.46, -1.89, 9.03], [-4.61, -3.92, 9.35], [-10.14, -7.8, 11.19], [-4.61, -2.02, 11.49], [-4.61, -0.29, 11.72], [-4.61, -0.13, 13.38], [-6.45, -2.08, 13.98], [-6.45, -2.25, 15.64], [-6.45, -0.08, 15.86], [-4.61, -1.95, 16.17], [-6.45, -1.95, 17.99], [-4.61, -3.82, 18.3], [-4.61, -1.65, 18.52], [-4.61, -1.82, 20.19], [-6.45, -3.77, 20.78], [-6.45, -3.63, 22.44], [-6.46, -1.9, 22.71], [-4.61, -3.92, 22.99], [-6.44, -0.02, 24.95], [-4.61, -2.07, 25.26], [-4.6, -0.34, 25.45], [-4.59, -0.17, 27.12], [-2.77, -3.79, 7.15], [-2.77, -3.62, 8.81], [-2.77, -1.89, 9.03], [-8.3, -3.92, 9.35], [-6.46, -7.8, 11.19], [-8.3, -2.02, 11.49], [-0.92, -0.29, 11.72], [-0.92, -0.13, 13.38], [-2.77, -2.08, 13.98], [-2.77, -2.25, 15.64], [-2.77, -0.08, 15.86], [-8.3, -1.95, 16.17], [-2.77, -1.95, 17.99], [-8.3, -3.82, 18.3], [-0.92, -1.65, 18.52], [-0.92, -1.82, 20.19], [-2.77, -3.77, 20.78], [-2.77, -3.63, 22.44], [-2.76, -1.9, 22.71], [-8.3, -3.93, 23.01], [-2.77, -0.02, 24.94], [-8.29, -2.0, 25.2], [-0.91, -0.28, 25.41], [-0.92, -0.12, 27.11], [-6.45, -7.69, 7.15], [-6.45, -7.52, 8.81], [-6.46, -5.79, 9.03], [-0.93, -0.02, 9.35], [-6.46, -3.9, 11.19], [-4.61, -5.92, 11.49], [-4.61, -4.19, 11.72], [-4.61, -4.04, 13.38], [-6.45, -5.99, 13.98], [-6.45, -6.15, 15.64], [-6.45, -3.98, 15.86], [-4.61, -5.85, 16.17], [-6.45, -5.85, 17.99], [-4.61, -7.72, 18.3], [-4.61, -5.55, 18.52], [-4.61, -5.72, 20.19], [-6.45, -7.67, 20.78], [-6.45, -7.54, 22.44], [-6.45, -5.81, 22.7], [-0.92, -0.02, 23.05], [-6.46, -3.93, 24.92], [-4.6, -5.96, 25.16], [-4.62, -4.24, 25.45], [-4.68, -4.18, 27.12], [-10.14, -7.69, 7.15], [-10.14, -7.52, 8.81], [-2.77, -5.79, 9.03], [-4.61, -0.02, 9.35], [-2.77, -3.9, 11.19], [-8.3, -5.92, 11.49], [-8.3, -4.19, 11.72], [-8.3, -4.04, 13.38], [-10.14, -5.99, 13.98], [-10.14, -6.15, 15.64], [-2.77, -3.98, 15.86], [-8.3, -5.85, 16.17], [-2.77, -5.85, 17.99], [-8.3, -7.72, 18.3], [-8.3, -5.55, 18.52], [-8.3, -5.72, 20.19], [-10.14, -7.67, 20.78], [-10.14, -7.53, 22.44], [-2.77, -5.8, 22.71], [-4.61, -0.02, 23.02], [-2.76, -3.93, 24.95], [-8.3, -5.92, 25.33], [-8.3, -4.19, 25.46], [-8.25, -3.9, 27.13], [-4.94, -3.59, 49.78], [-5.25, -0.83, 49.5], [-4.84, -6.24, 49.89], [-7.09, -2.24, 50.45], [-10.06, -6.34, 48.39], [-2.5, -3.48, 48.53], [-6.34, -5.53, 48.18], [-0.92, -1.6, 48.45], [-7.82, -7.43, 47.63], [-4.48, -2.56, 47.06], [-4.83, -5.94, 46.32], [-7.03, -2.36, 46.46], [-2.15, -4.41, 46.13], [-6.32, -0.06, 45.56], [-2.38, -0.03, 45.01], [-6.13, -4.75, 44.5], [-3.49, -2.24, 44.43], [-8.75, -5.97, 44.25], [-8.37, -2.55, 43.71], [-4.48, -7.28, 42.71], [-4.8, -1.49, 42.54], [-2.96, -5.39, 42.51], [-6.32, -3.38, 42.34], [-6.52, -6.46, 41.34], [-3.21, -2.07, 40.8], [-9.02, -6.15, 40.61], [-0.6, -0.85, 40.55], [-7.91, -3.94, 40.04], [-4.22, -3.93, 39.36], [-4.29, -0.85, 38.84], [-5.33, -6.15, 38.78], [-6.9, -2.07, 38.59], [-10.21, -6.45, 38.05], [-2.63, -3.37, 37.05], [-6.65, -5.4, 36.88], [-1.11, -1.49, 36.85], [-8.17, -7.28, 36.69], [-4.68, -2.55, 35.69], [-5.06, -5.98, 35.15], [-7.17, -2.25, 34.96], [-2.45, -4.75, 34.9], [-6.07, -0.03, 34.38], [-2.43, -0.0, 33.64], [-6.06, -4.6, 33.22], [-3.35, -2.33, 33.06], [-8.64, -5.98, 33.04], [-8.22, -2.51, 32.26], [-4.29, -7.46, 31.49], [-4.59, -1.59, 31.05], [-2.83, -5.48, 31.23], [-6.2, -3.48, 30.91], [-6.56, -6.44, 30.79], [-3.41, -2.3, 29.15], [-8.79, -6.21, 29.5], [-1.49, -0.64, 29.3], [-8.53, -3.53, 29.55]], "relaxed_positions_A": [[-6.45, -3.79, 7.15], [-6.45, -3.62, 8.81], [-6.46, -1.89, 9.03], [-4.61, -3.92, 9.35], [-10.14, -7.8, 11.19], [-4.61, -2.02, 11.49], [-4.61, -0.29, 11.72], [-4.61, -0.13, 13.38], [-6.45, -2.08, 13.98], [-6.45, -2.25, 15.64], [-6.45, -0.08, 15.86], [-4.61, -1.95, 16.17], [-6.45, -1.95, 17.99], [-4.61, -3.82, 18.3], [-4.61, -1.65, 18.52], [-4.61, -1.82, 20.19], [-6.45, -3.77, 20.78], [-6.45, -3.6, 22.45], [-6.45, -1.87, 22.67], [-4.61, -3.89, 22.97], [-6.44, -0.02, 24.8], [-4.61, -2.04, 25.16], [-4.6, -0.28, 25.34], [-4.58, -0.12, 27.0], [-2.77, -3.79, 7.15], [-2.77, -3.62, 8.81], [-2.77, -1.89, 9.03], [-8.3, -3.92, 9.35], [-6.46, -7.8, 11.19], [-8.3, -2.02, 11.49], [-0.92, -0.29, 11.72], [-0.92, -0.13, 13.38], [-2.77, -2.08, 13.98], [-2.77, -2.25, 15.64], [-2.77, -0.08, 15.86], [-8.3, -1.95, 16.17], [-2.77, -1.95, 17.99], [-8.3, -3.82, 18.3], [-0.92, -1.65, 18.52], [-0.92, -1.82, 20.19], [-2.77, -3.77, 20.78], [-2.77, -3.6, 22.44], [-2.76, -1.87, 22.67], [-8.3, -3.89, 23.0], [-2.77, -0.02, 24.8], [-8.3, -1.99, 25.11], [-0.91, -0.24, 25.33], [-0.9, -0.1, 27.02], [-6.45, -7.69, 7.15], [-6.45, -7.52, 8.81], [-6.46, -5.79, 9.03], [-0.93, -0.02, 9.35], [-6.46, -3.9, 11.19], [-4.61, -5.92, 11.49], [-4.61, -4.19, 11.72], [-4.61, -4.04, 13.38], [-6.45, -5.99, 13.98], [-6.45, -6.15, 15.64], [-6.45, -3.98, 15.86], [-4.61, -5.85, 16.17], [-6.45, -5.85, 17.99], [-4.61, -7.72, 18.3], [-4.61, -5.55, 18.52], [-4.61, -5.72, 20.19], [-6.45, -7.67, 20.78], [-6.45, -7.5, 22.45], [-6.46, -5.78, 22.67], [-0.92, 0.01, 22.99], [-6.46, -3.92, 24.76], [-4.61, -5.94, 25.07], [-4.63, -4.18, 25.34], [-4.73, -4.13, 27.01], [-10.14, -7.69, 7.15], [-10.14, -7.52, 8.81], [-2.77, -5.79, 9.03], [-4.61, -0.02, 9.35], [-2.77, -3.9, 11.19], [-8.3, -5.92, 11.49], [-8.3, -4.19, 11.72], [-8.3, -4.04, 13.38], [-10.14, -5.99, 13.98], [-10.14, -6.15, 15.64], [-2.77, -3.98, 15.86], [-8.3, -5.85, 16.17], [-2.77, -5.85, 17.99], [-8.3, -7.72, 18.3], [-8.3, -5.55, 18.52], [-8.3, -5.72, 20.19], [-10.14, -7.67, 20.78], [-10.13, -7.5, 22.45], [-2.76, -5.77, 22.67], [-4.61, 0.01, 22.98], [-2.77, -3.92, 24.83], [-8.3, -5.91, 25.2], [-8.3, -4.16, 25.33], [-8.22, -3.9, 27.0], [-4.96, -3.59, 49.69], [-5.26, -0.83, 49.41], [-4.86, -6.24, 49.8], [-7.1, -2.24, 50.35], [-10.07, -6.33, 48.3], [-2.51, -3.48, 48.44], [-6.35, -5.52, 48.09], [-0.93, -1.6, 48.36], [-7.83, -7.43, 47.54], [-4.49, -2.56, 46.97], [-4.85, -5.93, 46.23], [-7.04, -2.36, 46.37], [-2.16, -4.41, 46.03], [-6.34, -0.06, 45.47], [-2.39, -0.03, 44.92], [-6.14, -4.75, 44.4], [-3.5, -2.24, 44.34], [-8.76, -5.97, 44.16], [-8.38, -2.55, 43.61], [-4.49, -7.28, 42.61], [-4.82, -1.49, 42.45], [-2.97, -5.39, 42.42], [-6.33, -3.38, 42.25], [-6.53, -6.45, 41.25], [-3.22, -2.07, 40.71], [-9.03, -6.15, 40.52], [-0.62, -0.85, 40.46], [-7.92, -3.93, 39.95], [-4.23, -3.93, 39.27], [-4.3, -0.85, 38.75], [-5.34, -6.14, 38.69], [-6.91, -2.07, 38.5], [-10.22, -6.45, 37.96], [-2.64, -3.37, 36.96], [-6.66, -5.39, 36.79], [-1.13, -1.49, 36.76], [-8.18, -7.28, 36.6], [-4.69, -2.55, 35.6], [-5.07, -5.97, 35.06], [-7.18, -2.25, 34.87], [-2.46, -4.75, 34.81], [-6.08, -0.03, 34.29], [-2.43, 0.02, 33.52], [-6.09, -4.63, 33.13], [-3.35, -2.3, 32.92], [-8.68, -5.97, 32.94], [-8.2, -2.52, 32.2], [-4.27, -7.47, 31.38], [-4.61, -1.56, 30.94], [-2.85, -5.46, 31.13], [-6.19, -3.48, 30.82], [-6.56, -6.45, 30.7], [-3.4, -2.29, 29.04], [-8.77, -6.14, 29.4], [-1.49, -0.61, 29.19], [-8.5, -3.47, 29.49]], "largest_force_eV_per_A": 0.075}, "notes_on_the_results": {"warnings": ["In r²SCAN's narrower gaps the two crystals' bands overlap, so charge that passes between them may make the offsets too small."]}, "run_times": ["structure search with the learned potential PET-MAD and D3 (152 atoms): 464 s on 16 vCPUs (AMD EPYC).", "r²SCAN+rVV10 potentials and edges of a bulk crystal in our DFT code, 2 runs (14 to 16 atoms): 6 to 8 s each on 16 vCPUs (AMD EPYC).", "HSE06 band edges of a bulk crystal in our DFT code, 2 runs (14 to 16 atoms): 13 to 40 s each on 16 vCPUs (AMD EPYC, Intel Xeon).", "r²SCAN+rVV10 relaxation of a slab in our DFT code, 3 runs (56 to 152 atoms): 78 to 1,191 s each on 16 vCPUs (AMD EPYC, Intel Xeon).", "r²SCAN+rVV10 single point of a slab in our DFT code, 3 runs (56 to 152 atoms): 54 to 1,200 s each on 16 vCPUs (AMD EPYC, Intel Xeon)."]}